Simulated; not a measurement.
{"series": "Clusters of 3 atoms on α-cristobalite SiO₂(101) with 4.9 Cl per nm²", "what_changes": "the metal", "about": "These values are gathered from the members' own records, and the series may have further members that aren't given here. A pair of members is compared in the methods that have both. The methods disagree on it if two put it in opposite orders, each by more than any stated margin, and it's otherwise too close to tell if one is within that margin. Signs are counted likewise. A percentage is null where the mean size is within the margin. Agreement between methods doesn't show that they're right.", "quantities": [{"quantity": "heaped less flat, for the whole cluster (positive if flat is lower), in eV", "methods_and_checks": ["Slab DFT in our DFT code, on the lowest flat and heaped clusters that a search with learned potentials and DFT found. Each semilocal method relaxed those, and any hybrid's or VASP's values are single points. A positive binding is a gain. One that breaks or much stretches a bond of the slab counts as reacted, and is used only where no other was found, or where most clusters react. A cluster is heaped if an atom sits on top of others, or stands over 1.2 Å above one and clearly further from the slab, so an upright one counts. Any other is called flat, and can be tilted, puckered or even three-dimensional. Either may be a saddle. This method missed our own marks against measurements. In r²SCAN+rVV10, dimers' binding on metals had a median error of 47% (0.09 eV; always guessing the measured median gives 34%), too strong in 6 of 14, with the right sign in 10 of 11 changes over 0.1 eV. Lone atoms' binding, nearly all on metals, had a median error of 26% (0.53 eV; always guessing the measured median gives 15%), too strong in 21 of 26, with the right sign in 48 of 62 changes over 0.1 eV. Whether the flat cluster of six is the lower gave the observed wetting in 50 of 59 pairs, and wrongly said 'wets' in 9 and 'does not wet' in 0, while guessing that metals alone are wetted gets 50. No nitride, silica or passivated face was among these. The search can miss a form's lowest cluster, and the slab, its mesh or a sheet's cell can be too small. A search of twice the effort from another seed, on 25 random pairs whose surface mostly stays intact, ended over 0.1 eV lower for 8 of 129 structures and as much higher for 1 (by at most 1.2 eV, or 11% of that one's binding against free atoms). It found 6 forms that the first hadn't, and missed 3. With a denser mesh (and a metal one layer thicker) or a wider sheet, the binding per atom of 12 clusters of four against free atoms moved by at most 0.09 eV (2%). Heaped less flat moved by at most 0.11 eV (10% of its mean size), but for one case whose new search missed the lowest heap, by 2.0 eV."], "members": [{"member": "Co", "note": "A reacted structure lies 2.8 eV lower in r²SCAN+rVV10. Its own record lists doubts.", "r²SCAN+rVV10": -0.24}, {"member": "Cu", "r²SCAN+rVV10": -0.64, "rev-vdW-DF2": -0.46}, {"member": "Mo", "note": "Its flat form's atoms differ in height by 1.2 Å, so that form isn't a level layer. A reacted structure lies 4.1 eV lower in r²SCAN+rVV10. Its own record lists doubts.", "r²SCAN+rVV10": -0.05, "rev-vdW-DF2": -0.12}, {"member": "Rh", "note": "A reacted structure lies 3.3 eV lower in r²SCAN+rVV10. Its own record lists doubts.", "r²SCAN+rVV10": -0.02, "rev-vdW-DF2": -0.05}, {"member": "Ru", "note": "A reacted structure lies 1.8 eV lower in r²SCAN+rVV10. Its own record lists doubts.", "r²SCAN+rVV10": 0.01, "PBEsol": 0.0, "rev-vdW-DF2": -0.07}, {"member": "W", "note": "A reacted structure lies 3.3 eV lower in r²SCAN+rVV10. Its own record lists doubts.", "r²SCAN+rVV10": -0.13, "PBEsol": -0.34, "rev-vdW-DF2": -0.24}], "agreement": {"margin": 0.05, "all methods": {"on_each_member's_sign": {"agree": 2, "disagree": 0, "too_close_to_tell": 3}, "on_each_pair's_order": {"agree": 7, "disagree": 0, "too_close_to_tell": 3}}, "rev-vdW-DF2 against r²SCAN+rVV10": {"on_each_member's_sign": {"agree": 2, "disagree": 0, "too_close_to_tell": 3}, "on_each_pair's_order": {"agree": 7, "disagree": 0, "too_close_to_tell": 3}, "mean_difference": -0.022, "mean_absolute_difference_as_percent_of_the_mean_size": 55.3, "mean_absolute_difference_in_changes_between_members_as_percent_of_their_mean_size": 44.7}, "PBEsol against r²SCAN+rVV10": {"on_each_member's_sign": {"agree": 1, "disagree": 0, "too_close_to_tell": 1}, "on_each_pair's_order": {"agree": 1, "disagree": 0}, "mean_difference": -0.11, "mean_absolute_difference_as_percent_of_the_mean_size": 157.1, "mean_absolute_difference_in_changes_between_members_as_percent_of_their_mean_size": 142.9}}}, {"quantity": "binding per atom, against lone adatoms, in eV", "methods_and_checks": ["Slab DFT in our DFT code, on the lowest flat and heaped clusters that a search with learned potentials and DFT found. Each semilocal method relaxed those, and any hybrid's or VASP's values are single points. A positive binding is a gain. One that breaks or much stretches a bond of the slab counts as reacted, and is used only where no other was found, or where most clusters react. A cluster is heaped if an atom sits on top of others, or stands over 1.2 Å above one and clearly further from the slab, so an upright one counts. Any other is called flat, and can be tilted, puckered or even three-dimensional. Either may be a saddle. This method missed our own marks against measurements. In r²SCAN+rVV10, dimers' binding on metals had a median error of 47% (0.09 eV; always guessing the measured median gives 34%), too strong in 6 of 14, with the right sign in 10 of 11 changes over 0.1 eV. Lone atoms' binding, nearly all on metals, had a median error of 26% (0.53 eV; always guessing the measured median gives 15%), too strong in 21 of 26, with the right sign in 48 of 62 changes over 0.1 eV. Whether the flat cluster of six is the lower gave the observed wetting in 50 of 59 pairs, and wrongly said 'wets' in 9 and 'does not wet' in 0, while guessing that metals alone are wetted gets 50. No nitride, silica or passivated face was among these. The search can miss a form's lowest cluster, and the slab, its mesh or a sheet's cell can be too small. A search of twice the effort from another seed, on 25 random pairs whose surface mostly stays intact, ended over 0.1 eV lower for 8 of 129 structures and as much higher for 1 (by at most 1.2 eV, or 11% of that one's binding against free atoms). It found 6 forms that the first hadn't, and missed 3. With a denser mesh (and a metal one layer thicker) or a wider sheet, the binding per atom of 12 clusters of four against free atoms moved by at most 0.09 eV (2%). Heaped less flat moved by at most 0.11 eV (10% of its mean size), but for one case whose new search missed the lowest heap, by 2.0 eV."], "members": [{"member": "Co", "note": "A reacted structure lies 2.8 eV lower in r²SCAN+rVV10. Its own record lists doubts.", "r²SCAN+rVV10": 1.03, "rev-vdW-DF2": 1.07}, {"member": "Cu", "r²SCAN+rVV10": 1.46, "rev-vdW-DF2": 1.31}, {"member": "Ir", "note": "A reacted structure lies 3.4 eV lower in r²SCAN+rVV10. Its own record lists doubts.", "r²SCAN+rVV10": 1.7, "rev-vdW-DF2": 1.77}, {"member": "Mo", "note": "Its flat form's atoms differ in height by 1.2 Å, so that form isn't a level layer. A reacted structure lies 4.1 eV lower in r²SCAN+rVV10. Its own record lists doubts.", "r²SCAN+rVV10": 1.42, "PBEsol": 2.63, "rev-vdW-DF2": 2.34}, {"member": "Rh", "note": "A reacted structure lies 3.3 eV lower in r²SCAN+rVV10. Its own record lists doubts.", "r²SCAN+rVV10": 0.86, "PBEsol": 0.72, "rev-vdW-DF2": 1.0}, {"member": "Ru", "note": "A reacted structure lies 1.8 eV lower in r²SCAN+rVV10. Its own record lists doubts.", "r²SCAN+rVV10": 1.64, "PBEsol": 1.69, "rev-vdW-DF2": 1.8}, {"member": "W", "note": "A reacted structure lies 3.3 eV lower in r²SCAN+rVV10. Its own record lists doubts.", "r²SCAN+rVV10": 2.69, "PBEsol": 3.79, "rev-vdW-DF2": 3.51}], "agreement": {"margin": 0.04, "all methods": {"on_each_member's_sign": {"agree": 7, "disagree": 0}, "on_each_pair's_order": {"agree": 17, "disagree": 2, "too_close_to_tell": 2}}, "rev-vdW-DF2 against r²SCAN+rVV10": {"on_each_member's_sign": {"agree": 7, "disagree": 0}, "on_each_pair's_order": {"agree": 17, "disagree": 2, "too_close_to_tell": 2}, "mean_difference": 0.286, "mean_absolute_difference_as_percent_of_the_mean_size": 21.3, "mean_absolute_difference_in_changes_between_members_as_percent_of_their_mean_size": 68.9}, "PBEsol against r²SCAN+rVV10": {"on_each_member's_sign": {"agree": 4, "disagree": 0}, "on_each_pair's_order": {"agree": 5, "disagree": 1}, "mean_difference": 0.555, "mean_absolute_difference_as_percent_of_the_mean_size": 37.8, "mean_absolute_difference_in_changes_between_members_as_percent_of_their_mean_size": 89.3}}}, {"quantity": "energy per atom over the bulk metal, in eV", "methods_and_checks": ["Slab DFT in our DFT code, on the lowest flat and heaped clusters that a search with learned potentials and DFT found. Each semilocal method relaxed those, and any hybrid's or VASP's values are single points. A positive binding is a gain. One that breaks or much stretches a bond of the slab counts as reacted, and is used only where no other was found, or where most clusters react. A cluster is heaped if an atom sits on top of others, or stands over 1.2 Å above one and clearly further from the slab, so an upright one counts. Any other is called flat, and can be tilted, puckered or even three-dimensional. Either may be a saddle. This method missed our own marks against measurements. In r²SCAN+rVV10, dimers' binding on metals had a median error of 47% (0.09 eV; always guessing the measured median gives 34%), too strong in 6 of 14, with the right sign in 10 of 11 changes over 0.1 eV. Lone atoms' binding, nearly all on metals, had a median error of 26% (0.53 eV; always guessing the measured median gives 15%), too strong in 21 of 26, with the right sign in 48 of 62 changes over 0.1 eV. Whether the flat cluster of six is the lower gave the observed wetting in 50 of 59 pairs, and wrongly said 'wets' in 9 and 'does not wet' in 0, while guessing that metals alone are wetted gets 50. No nitride, silica or passivated face was among these. The search can miss a form's lowest cluster, and the slab, its mesh or a sheet's cell can be too small. A search of twice the effort from another seed, on 25 random pairs whose surface mostly stays intact, ended over 0.1 eV lower for 8 of 129 structures and as much higher for 1 (by at most 1.2 eV, or 11% of that one's binding against free atoms). It found 6 forms that the first hadn't, and missed 3. With a denser mesh (and a metal one layer thicker) or a wider sheet, the binding per atom of 12 clusters of four against free atoms moved by at most 0.09 eV (2%). Heaped less flat moved by at most 0.11 eV (10% of its mean size), but for one case whose new search missed the lowest heap, by 2.0 eV."], "members": [{"member": "Co", "note": "A reacted structure lies 2.8 eV lower in r²SCAN+rVV10. Its own record lists doubts.", "r²SCAN+rVV10": 3.1, "rev-vdW-DF2": 3.07}, {"member": "Cu", "r²SCAN+rVV10": 2.38, "rev-vdW-DF2": 2.11}, {"member": "Ir", "note": "A reacted structure lies 3.4 eV lower in r²SCAN+rVV10. Its own record lists doubts.", "r²SCAN+rVV10": 4.28, "rev-vdW-DF2": 4.18}, {"member": "Mo", "note": "Its flat form's atoms differ in height by 1.2 Å, so that form isn't a level layer. A reacted structure lies 4.1 eV lower in r²SCAN+rVV10. Its own record lists doubts.", "r²SCAN+rVV10": 4.33, "PBEsol": 4.39, "rev-vdW-DF2": 4.18}, {"member": "Rh", "note": "A reacted structure lies 3.3 eV lower in r²SCAN+rVV10. Its own record lists doubts.", "r²SCAN+rVV10": 3.49, "PBEsol": 3.7, "rev-vdW-DF2": 3.46}, {"member": "Ru", "note": "A reacted structure lies 1.8 eV lower in r²SCAN+rVV10. Its own record lists doubts.", "r²SCAN+rVV10": 4.12, "PBEsol": 4.54, "rev-vdW-DF2": 4.26}, {"member": "W", "note": "A reacted structure lies 3.3 eV lower in r²SCAN+rVV10. Its own record lists doubts.", "r²SCAN+rVV10": 5.33, "PBEsol": 5.16, "rev-vdW-DF2": 4.91}], "agreement": {"margin": 0.04, "all methods": {"on_each_member's_sign": {"agree": 7, "disagree": 0}, "on_each_pair's_order": {"agree": 18, "disagree": 2, "too_close_to_tell": 1}}, "rev-vdW-DF2 against r²SCAN+rVV10": {"on_each_member's_sign": {"agree": 7, "disagree": 0}, "on_each_pair's_order": {"agree": 18, "disagree": 2, "too_close_to_tell": 1}, "mean_difference": -0.123, "mean_absolute_difference_as_percent_of_the_mean_size": 4.2, "mean_absolute_difference_in_changes_between_members_as_percent_of_their_mean_size": 18.8}, "PBEsol against r²SCAN+rVV10": {"on_each_member's_sign": {"agree": 4, "disagree": 0}, "on_each_pair's_order": {"agree": 5, "disagree": 1}, "mean_difference": 0.13, "mean_absolute_difference_as_percent_of_the_mean_size": 5.0, "mean_absolute_difference_in_changes_between_members_as_percent_of_their_mean_size": 33.5}}}]}